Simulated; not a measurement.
{"formula": "Hf2RhGe", "space_group": "P2_1/m", "property": "plasma frequency and Fermi velocity", "method": {"name": "r²SCAN", "program": "The DFT code and BoltzTraP2 26.3.1", "known_error": "In our tests on 28 metals, its plasma frequencies missed the measured ones by 13% in the median and were mostly too high, most of all in the magnets Fe and FeSn, at 1.7 and 2.6 times the measured."}, "notes": ["BoltzTraP2 interpolated the bands from 1003 irreducible k-points. The sums over the Fermi surface are at 300 K, without spin–orbit coupling. The plasma frequency is Drude's, unscreened. All electrons are taken to have one mean free path λ, which isn't calculated. Correlations that make electrons heavier are left out."], "values": {"plasma_frequency_eV": 3.72, "rms_fermi_velocity_1e5_m_per_s": 3.67, "resistivity_times_mean_free_path_1e-16_ohm_m2": 14.1, "lowest_plasma_frequency_eV": 3.25, "highest_plasma_frequency_eV": 3.99, "resistivity_times_mean_free_path_along_best_axis_1e-16_ohm_m2": 12.7, "resistivity_times_mean_free_path_along_worst_axis_1e-16_ohm_m2": 17.5}, "structure": {"cell": {"a": 5.427, "b": 3.992, "c": 7.353, "beta": 112.74}, "sites": [["Hf", "2e", 0.1925, 0.25, 0.4134], ["Hf", "2e", 0.733, 0.25, 0.9357], ["Rh", "2e", 0.1362, 0.25, 0.7948], ["Ge", "2e", 0.6136, 0.25, 0.2938]], "relaxed_in": "r²SCAN", "starting_structure": "a guess, made by putting other elements into a known structure and scaling its cell"}, "ground_state": {"method": "r²SCAN", "program": "dft", "energy_above_hull_meV_per_atom": 73, "magnetic_order": "none"}, "notes_on_the_results": {"notes": ["The plasma frequency is 3.99 eV at 9° from [101], 3.88 along b and 3.25 at 9° from [10−1], with a root mean square of 3.72. On their own k-mesh, these sums have 0.72 states per eV and atom at the Fermi level.", "The resistivity times λ is 12.7 × 10⁻¹⁶ Ω m² along b, 13.0 at 19° from [101] and 17.5 along [10−1], with a harmonic mean of 14.1."]}, "run_times": {"this_property": ["r²SCAN single point with band energies, 5 runs (8 atoms, 300 k-points): from 9 s (bands at 144 k-points) to 32 s (bands at 1,003 k-points) on 16 vCPUs (AMD EPYC), summing to 96 s.", "BoltzTraP2, band interpolation and Boltzmann transport, 3 runs (8 atoms, 5 bands): from 4 s (144 irreducible k-points) to 6 s (1,003 irreducible k-points) on 4 vCPUs (Intel Xeon), summing to 14 s.", "Together these used 27 vCPU-minutes."]}}